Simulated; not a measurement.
{"series": "Selective deposition: each precursor on a layer of BuCCH [1-hexyne] on bare Mo(110)", "what_changes": "the precursor", "about": "These values are gathered from the members' own records, and the series may have further members that aren't given here. A pair of members is compared in the methods that have both. The methods disagree on it if two put it in opposite orders, each by more than any stated margin, and it's otherwise too close to tell if one is within that margin. Signs are counted likewise. A percentage is null where the mean size is within the margin. Agreement between methods doesn't show that they're right.", "quantities": [{"quantity": "the whole precursor's adsorption energy on the full layer, in eV", "methods_and_checks": ["Plane-wave PAW DFT on slabs in the DFT code. Learned potentials proposed the structures, r²SCAN+rVV10 converged them, and any other method is a single point on those. Energies have no zero-point terms. Each member has the fastest of its searched reactions, by transition-state theory at 250 °C and 10 Pa, so the sort can change along the series. A product can fall back until its by-product leaves, or until a further step uses it up, which is assumed to take a second. An H atom that splits off an arriving molecule on a metal is assumed not to return. The layer is one packing in a small periodic cell, on an ideal slab, and a missing molecule repeats in every cell. A real layer has a range of gaps, and boundaries and dirt, and can spread aside to make room. A co-reactant can also change it, as by hydrolysing a silane's remaining ligands. So these numbers don't say whether a real film grows. No barrier in a layer has been checked against a measurement. Forty cases on layers were searched again, from another seed and with twice the effort. In r²SCAN+rVV10, 76 bound states moved by 0.06 eV on average (5% of the binding), and three were lower by 0.2 to 0.9 eV. 126 reactions' tops moved by 0.15 eV (13% of their mean distance from the gas's level): 12 were lower by 0.2 to 1.3 eV, and 14 higher by 0.2 to 1.0. So the fastest rate at 250 °C moved over a hundredfold on 17 of 75 faces. Both searches share their potentials and their rules for sites, and can miss the same path. These are calculated steps on ideal slabs, and no forecast of whether or where a film grows, even where the methods agree. A rule that we built on such steps called 22 of 50 published cases of selective deposition rightly (44%), where always saying “no selectivity” gets 25."], "members": [{"member": "MoCl₅ [molybdenum pentachloride]", "note": "It's held by a transfer of charge, with no bond, and so this depends on its coverage.", "r²SCAN+rVV10": -1.12, "rev-vdW-DF2": -0.92, "optB88-vdW": -1.15}, {"member": "MoO₂Cl₂ [dichlorodioxomolybdenum]", "r²SCAN+rVV10": -0.46, "rev-vdW-DF2": -0.39, "optB88-vdW": -0.54}]}, {"quantity": "the energy of the fastest reaction's top on the full layer, from the reactants, in eV", "methods_and_checks": ["Plane-wave PAW DFT on slabs in the DFT code. Learned potentials proposed the structures, r²SCAN+rVV10 converged them, and any other method is a single point on those. Energies have no zero-point terms. Each member has the fastest of its searched reactions, by transition-state theory at 250 °C and 10 Pa, so the sort can change along the series. A product can fall back until its by-product leaves, or until a further step uses it up, which is assumed to take a second. An H atom that splits off an arriving molecule on a metal is assumed not to return. The layer is one packing in a small periodic cell, on an ideal slab, and a missing molecule repeats in every cell. A real layer has a range of gaps, and boundaries and dirt, and can spread aside to make room. A co-reactant can also change it, as by hydrolysing a silane's remaining ligands. So these numbers don't say whether a real film grows. No barrier in a layer has been checked against a measurement. Forty cases on layers were searched again, from another seed and with twice the effort. In r²SCAN+rVV10, 76 bound states moved by 0.06 eV on average (5% of the binding), and three were lower by 0.2 to 0.9 eV. 126 reactions' tops moved by 0.15 eV (13% of their mean distance from the gas's level): 12 were lower by 0.2 to 1.3 eV, and 14 higher by 0.2 to 1.0. So the fastest rate at 250 °C moved over a hundredfold on 17 of 75 faces. Both searches share their potentials and their rules for sites, and can miss the same path. These are calculated steps on ideal slabs, and no forecast of whether or where a film grows, even where the methods agree. A rule that we built on such steps called 22 of 50 published cases of selective deposition rightly (44%), where always saying “no selectivity” gets 25."], "members": [{"member": "MoCl₅ [molybdenum pentachloride]", "note": "MoCl₅ → MoCl₄* + Cl*. Its top is a constrained structure, and no saddle.", "r²SCAN+rVV10": 1.99, "rev-vdW-DF2": 2.78, "optB88-vdW": 2.63}, {"member": "MoO₂Cl₂ [dichlorodioxomolybdenum]", "note": "MoO₂Cl₂ → MoO₂Cl* + Cl*. Its top is a constrained structure, and no saddle. Somewhere on its path inhibitors have moved across the face, with no barrier calculated for that.", "r²SCAN+rVV10": 1.77, "rev-vdW-DF2": 2.03, "optB88-vdW": 1.73}]}, {"quantity": "the whole precursor's adsorption energy on the layer with one molecule missing, in eV", "methods_and_checks": ["Plane-wave PAW DFT on slabs in the DFT code. Learned potentials proposed the structures, r²SCAN+rVV10 converged them, and any other method is a single point on those. Energies have no zero-point terms. Each member has the fastest of its searched reactions, by transition-state theory at 250 °C and 10 Pa, so the sort can change along the series. A product can fall back until its by-product leaves, or until a further step uses it up, which is assumed to take a second. An H atom that splits off an arriving molecule on a metal is assumed not to return. The layer is one packing in a small periodic cell, on an ideal slab, and a missing molecule repeats in every cell. A real layer has a range of gaps, and boundaries and dirt, and can spread aside to make room. A co-reactant can also change it, as by hydrolysing a silane's remaining ligands. So these numbers don't say whether a real film grows. No barrier in a layer has been checked against a measurement. Forty cases on layers were searched again, from another seed and with twice the effort. In r²SCAN+rVV10, 76 bound states moved by 0.06 eV on average (5% of the binding), and three were lower by 0.2 to 0.9 eV. 126 reactions' tops moved by 0.15 eV (13% of their mean distance from the gas's level): 12 were lower by 0.2 to 1.3 eV, and 14 higher by 0.2 to 1.0. So the fastest rate at 250 °C moved over a hundredfold on 17 of 75 faces. Both searches share their potentials and their rules for sites, and can miss the same path. These are calculated steps on ideal slabs, and no forecast of whether or where a film grows, even where the methods agree. A rule that we built on such steps called 22 of 50 published cases of selective deposition rightly (44%), where always saying “no selectivity” gets 25."], "members": [{"member": "MoCl₅ [molybdenum pentachloride]", "note": "It binds more strongly beyond a barrier to its entry. It's held by a transfer of charge, with no bond, and so this depends on its coverage.", "r²SCAN+rVV10": -1.4, "rev-vdW-DF2": -1.06, "optB88-vdW": -1.35}, {"member": "MoO₂Cl₂ [dichlorodioxomolybdenum]", "note": "It binds more strongly beyond a barrier to its entry.", "r²SCAN+rVV10": -0.64, "rev-vdW-DF2": -0.5, "optB88-vdW": -0.73}]}, {"quantity": "the energy of the fastest reaction's top on the layer with one molecule missing, from the reactants, in eV", "methods_and_checks": ["Plane-wave PAW DFT on slabs in the DFT code. Learned potentials proposed the structures, r²SCAN+rVV10 converged them, and any other method is a single point on those. Energies have no zero-point terms. Each member has the fastest of its searched reactions, by transition-state theory at 250 °C and 10 Pa, so the sort can change along the series. A product can fall back until its by-product leaves, or until a further step uses it up, which is assumed to take a second. An H atom that splits off an arriving molecule on a metal is assumed not to return. The layer is one packing in a small periodic cell, on an ideal slab, and a missing molecule repeats in every cell. A real layer has a range of gaps, and boundaries and dirt, and can spread aside to make room. A co-reactant can also change it, as by hydrolysing a silane's remaining ligands. So these numbers don't say whether a real film grows. No barrier in a layer has been checked against a measurement. Forty cases on layers were searched again, from another seed and with twice the effort. In r²SCAN+rVV10, 76 bound states moved by 0.06 eV on average (5% of the binding), and three were lower by 0.2 to 0.9 eV. 126 reactions' tops moved by 0.15 eV (13% of their mean distance from the gas's level): 12 were lower by 0.2 to 1.3 eV, and 14 higher by 0.2 to 1.0. So the fastest rate at 250 °C moved over a hundredfold on 17 of 75 faces. Both searches share their potentials and their rules for sites, and can miss the same path. These are calculated steps on ideal slabs, and no forecast of whether or where a film grows, even where the methods agree. A rule that we built on such steps called 22 of 50 published cases of selective deposition rightly (44%), where always saying “no selectivity” gets 25."], "members": [{"member": "MoCl₅ [molybdenum pentachloride]", "note": "MoCl₅ → MoCl₅*, between the inhibitors. Its top is a constrained structure, and no saddle.", "r²SCAN+rVV10": -0.83, "rev-vdW-DF2": -0.26, "optB88-vdW": -0.66}, {"member": "MoO₂Cl₂ [dichlorodioxomolybdenum]", "note": "MoO₂Cl₂ → MoOCl₂* + O*, where the product has changes beyond this equation (1 more O parted from the Mo). Its top is a constrained structure, and no saddle. Somewhere on its path other bonds changed too, or an inhibitor was pushed up.", "r²SCAN+rVV10": -0.36, "rev-vdW-DF2": -0.2, "optB88-vdW": -0.5}]}]}